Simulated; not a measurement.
{"formula": "Ag3Mg2P5O16", "space_group": "P2/c", "property": "effective masses", "method": {"name": "r²SCAN without spin–orbit coupling or phonons, as the bare bands' conductivity masses, averaged over each edge's carriers at 300 K", "program": "The DFT code and BoltzTraP2 26.3.1", "known_error": "We have no test on bands as narrow as its holes', whose masses depend strongly on the functional, and whose real carriers often hop as small polarons, while in our tests the electrons' masses of 12 semiconductors were 8% off HSE06's."}, "notes": ["A carrier's mass is the harmonic mean over directions.", "The distance to the next band is the least at one k-point, among the states within 0.1 eV of the edge.", "Values are capped at 50 mₑ. A heavier mass is only rough, and the interpolation's noise can make it far too light.", "Coordinates of k are in the reciprocal axes of the conventional cell.", "The remaining notes are on the crystal's structure and ground state.", "r²SCAN puts Cu's and Ag's filled d levels too high, so such a compound's gap is typically 0.8 to 1.5 eV too narrow, and can close."], "structure": {"cell": {"a": 5.227, "b": 6.905, "c": 18.795, "beta": 89.59}, "sites": [["Ag", "2e", 0, 0.0143, 0.25], ["Ag", "4g", 0.248, 0.3431, 0.4683], ["Mg", "4g", 0.236, 0.1802, 0.908], ["P", "2f", 0.5, 0.7323, 0.25], ["P", "4g", 0.2543, 0.4738, 0.6311], ["P", "4g", 0.2648, 0.1212, 0.0833], ["O", "4g", 0.0152, 0.4251, 0.8875], ["O", "4g", 0.0831, 0.0186, 0.6195], ["O", "4g", 0.1619, 0.21, 0.015], ["O", "4g", 0.2814, 0.3003, 0.1412], ["O", "4g", 0.3067, 0.4107, 0.7115], ["O", "4g", 0.3469, 0.1563, 0.803], ["O", "4g", 0.4621, 0.0541, 0.4247], ["O", "4g", 0.4618, 0.3943, 0.5832]], "relaxed_in": "r²SCAN", "starting_structure": "a guess, made by putting other elements into another crystal's structure, and relaxing or resizing it with learned potentials"}, "values": {"electron_mass_mₑ": 0.59, "electron_masses_by_direction_mₑ": {"at 6° from [10−1]": 0.56, "at 21° from a": 0.58, "along b": 0.62}, "electron_density_of_states_mass_mₑ": 0.58, "effective_density_of_conduction_states_at_300_K_per_cm3": 1.1e+19, "conduction_bottom_at": "Γ", "distance_to_the_next_conduction_band_eV": 0.24, "hole_mass_mₑ": 11, "hole_masses_by_direction_mₑ": {"along a": 3.7, "along b": "over 50", "along c": "over 50"}, "hole_density_of_states_mass_mₑ": 14, "effective_density_of_valence_states_at_300_K_per_cm3": 1.4e+21, "valence_top_at": "zone-boundary point k = (0.5, 0, 0)", "distance_to_the_next_valence_band_eV": 0.0}, "ground_state": {"method": "r²SCAN", "program": "dft", "energy_above_hull_meV_per_atom": 3, "magnetic_order": "none"}, "notes_on_the_results": {"notes": ["Holes, whose edge lies at the zone-boundary point k = (0.5, 0, 0): 3.67 mₑ along a, 190 along b and 1400 along c, with a harmonic mean of 10.8. Their density-of-states mass, with all bands and valleys, is 14.5 mₑ. At the edge's own wavevector, the next band lies 0.01 eV lower. Among the states within 0.1 eV of the edge, that vertical distance falls to zero."]}, "run_times": {"this_property": ["r²SCAN single point with band energies, 6 runs (52 atoms, 16 k-points): from 21 s (bands at 30 k-points) to 1.9 min (bands at 320 k-points) on 16 vCPUs (AMD EPYC), summing to 7.1 min.", "BoltzTraP2, band interpolation and Boltzmann transport (52 atoms, 12 bands, 386 irreducible k-points): 17 s on 4 vCPUs (AMD EPYC).", "Together these used 1.9 vCPU-hours."]}}